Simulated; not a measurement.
{"material": "P6₃/mmc PdTe(10-10) on P4₂/mnm Bi₂MgO₆(110)", "family": "metals on semiconductors and insulators", "design": {"substrate": "Bi2MgO6", "film": "PdTe", "fit": 1}, "method": "One abrupt interface between two stoichiometric slabs in vacuum, at 0 K, with the film strained to the substrate. Indices are on the axes of each space group's standard setting. Each crystal was relaxed beforehand in r²SCAN+rVV10 in VASP. The learned potential PET-MAD ranked its faces and endings, and with D3 chose the arrangement, and but for magnetic metals and some other magnets set the film's thinning and inner displacements and each slab's far face, which DFT holds as they are. r²SCAN+rVV10 in our DFT code (PAW, 480 eV, dipole correction) relaxed up to 6 Å on each side of the interface, and the same atoms of each slab alone, for up to three pairs of endings. The values are those of the pair with the highest work of separation less the cost of its two cuts, which is the potential's less what the bare slabs gain in DFT. Band edges are those of the unstrained bulk crystals in HSE06, plus any spin–orbit shift from r²SCAN in VASP, lined up by the atoms' potentials in each slab's middle, and followed to the interface along any field there.", "check_against_measurements": {"summary": "The barriers were compared with published measurements on 249 pairs, whatever face was measured and with a pair's two barriers related by its measured gap, and were 0.45 eV off for electrons and 0.53 for holes (root mean square), with the largest misses on wide gaps. Their differences between two substrates under one metal beat predicting none, though for electrons only narrowly without the gaps of over 5 eV, but those between two metals on one substrate didn't: they were 0.44 eV off against 0.38, though 70% of those measured at 0.2 eV or more had the right sign. The works were compared with those of 62 pairs, mostly from liquid drops on ceramics or glass and then raised by 28% (the median by which the solid metals' calculated surface energies exceed their liquids' measured surface tensions), and were 0.76 J/m² too high on average, most of all on nitrides, SiC and diamond, and their differences were worse than predicting none (1.04 against 0.54 J/m²). The dipole is unchecked. Where two metals' barriers were calculated to differ by 0.65 eV or more, the measured difference was typically a third of that, so a ranking of metals is the calculation's, and may not hold in real contacts. The 25 electron barriers that were calculated at 0.6 eV or less, with 1.5 eV or more for holes, were 0.5 eV too low on average. About a fifth of the library was added after this comparison: most of its magnets, ordered alloys and semimetals, every crystal of over 24 atoms, and those with Pr, Nd or a noble gas. Eleven electron barriers with those metals, seven of them Cr's, were then 0.77 eV off, or 0.43 without Cr on BN, which was 2.2 eV too low. Three more were stopped unfinished.", "properties": {"electron barrier": {"bar": "missed, with an error in a change of substrate of 0.63 eV, against a bar of 0.40 and 1.31 for predicting no change", "least_change_taken_as_resolved": "0.65 eV"}, "hole barrier": {"bar": "missed, with an error in a change of substrate of 0.80 eV, against a bar of 0.40 and 1.71 for predicting no change", "least_change_taken_as_resolved": "0.8 eV"}}, "failed": {"a barrier's change between two metals on one substrate": "an error of 0.44 eV, against a bar of 0.40 and 0.38 for predicting no change", "work of separation": "an error in a change of 1.04 J/m², against a bar of 0.45 and 0.54 for predicting no change"}}, "known_limit": "Against measurements of liquid metals on crystals with a gap, this method's works of separation did worse than predicting no change. They are those of ideal, clean faces, and can be many times the measured ones, above all on diamond, SiC and nitrides.", "warnings": ["Spin–orbit coupling may close or invert Bi₂MgO₆'s gap, which these edges don't allow for, so they may be out by a few tenths of an eV.", "Nothing tests how far the two crystals would react in time, or whether this interface could be grown. Other faces, endings or oxygen contents can give very different values."], "caution": "Some of these results are doubtful; see the notes after them.", "substrate": {"formula": "Bi2MgO6", "space_group": "P4_2/mnm", "lattice_lengths_A": [4.826, 4.826, 9.764], "face": "(110)", "cells_in_the_ending": 1, "outer_planes_before_relaxing": "O₃, Bi₄Mg₂O₆ at 1.4 Å, O₃ at 2.7 Å", "on_the_relaxed_bare_face": "each element's outermost atom lies at a depth of 0.0 Å for O, 1.3 Å for Bi and 1.3 Å for Mg", "hse06_gap_eV": 1.07, "r2scan_rvv10_gap_without_spin_orbit_coupling_eV": 0.1, "spin_orbit_coupling_included": true, "bare_ionisation_energy_eV": 8.81, "bare_electron_affinity_eV": 7.74}, "film": {"formula": "PdTe", "space_group": "P6_3/mmc", "lattice_lengths_A": [4.17, 4.17, 5.708], "face": "(10-10)", "cells_in_the_ending": 1, "outer_planes_before_relaxing": "Te, Pd₂ at 1.2 Å, Te at 2.4 Å", "on_the_relaxed_bare_face": "each element's outermost atom lies at a depth of 0.0 Å for Te and 1.3 Å for Pd", "note": "The lattice lengths are the unstrained crystal's, and the bare levels the strained film's.", "bare_work_function_eV": 5.01}, "fit": "3 cells of PdTe(10-10) on 1 of Bi₂MgO₆(110), with [1-21-3] along [1-10], in 66.6 Å² and 174 atoms; the film is strained by −1.9% and −4.9% in the plane and +4.9% along its normal", "values": {"electron_barrier_eV": -0.9, "hole_barrier_eV": 1.96, "work_of_separation_J_per_m2": 1.22, "shortest_distance_across_A": 1.95, "interface_dipole_eV": -1.84}, "standard_errors": {"electron_barrier_eV": 0.9, "hole_barrier_eV": 0.9, "interface_dipole_eV": 0.9}, "definitions": {"electron_barrier_eV": "The substrate's conduction edge less the Fermi level.", "hole_barrier_eV": "The Fermi level less the substrate's valence edge.", "work_of_separation_J_per_m2": "The energy to part the interface into two relaxed slabs, with the film still strained.", "shortest_distance_across_A": "The shortest distance between an atom of the substrate and one of the film.", "interface_dipole_eV": "How far joining raises the film's levels against the substrate's, from where a common vacuum level puts them.", "standard_errors": "Rough allowances for tied endings, a field in a slab, charge in r²SCAN's bands or a semimetal's gap on the k-mesh. They aren't statistical, and leave out the method's own error."}, "search": ["the learned potential PET-MAD, with D3's dispersion, relaxed 32 placings, and has a work of separation of 1.21 J/m² for this one", "Bi₂MgO₆ ends, before relaxing and in one cell of its face, in O₃, Bi₄Mg₂O₆ at 1.4 Å, O₃ at 2.7 Å", "PdTe ends, before relaxing and in one cell of its face, in Te, Pd₂ at 1.2 Å, Te at 2.4 Å"], "other_endings": [], "bonding": "shortest distance across 1.95 Å (Te–O, the film's atom first); contacts within 1.17 times their covalent radii and 0.7 Å of both atoms' shortest: Te–O 3.0 per nm² at 1.95–1.99 Å, Te–Mg 1.5 per nm² at 3.17 Å", "structure": {"cell_A": [[6.825, 0.0, 0.0], [0.0, 9.764, 0.0], [0.0, 0.0, 51.84]], "symbols": "O O O Bi Bi Bi Bi Mg Mg O O O O O O O O O O O O Bi Bi Bi Bi Mg Mg O O O O O O O O O O O O Bi Bi Bi Bi Mg Mg O O O O O O O O O O O O Bi Bi Bi Bi Mg Mg O O O O O O O O O O O O Bi Bi Bi Bi Mg Mg O O O O O O O O O O O O Bi Bi Bi Bi Mg Mg O O O O O O O O O O O O Bi Bi Bi Bi Mg Mg O O O O O O O O O Te Pd Pd Te Te Pd Pd Te Te Pd Pd Te Te Pd Pd Te Te Pd Pd Te Te Pd Pd Te Te Pd Pd Te Te Pd Pd Te Te Pd Pd Te Te Pd Pd Te Te Pd Pd Te Te Pd Pd Te", "substrate_atoms": 126, "positions_from_the_learned_potential_A": [[3.41, 0.0, 6.54], [3.39, 3.24, 6.65], [3.41, 6.52, 6.64], [0.01, 3.23, 8.08], [6.82, 6.54, 8.07], [3.41, 8.13, 7.83], [3.42, 1.64, 7.83], [6.82, 0.0, 8.1], [3.41, 4.88, 7.82], [5.52, 4.88, 7.72], [1.31, 4.89, 7.71], [5.57, 8.17, 7.82], [1.26, 1.6, 7.83], [1.26, 8.17, 7.83], [5.57, 1.6, 7.81], [3.41, 6.51, 9.28], [3.41, 3.24, 9.28], [3.42, 9.76, 9.23], [6.82, 9.76, 10.08], [6.82, 3.29, 10.1], [6.82, 6.48, 10.1], [3.41, 3.26, 11.37], [3.41, 6.51, 11.37], [6.82, 8.14, 11.44], [0.0, 1.62, 11.44], [3.41, 9.76, 11.34], [6.82, 4.88, 11.44], [2.06, 4.88, 11.4], [4.77, 4.88, 11.4], [2.09, 8.16, 11.38], [4.74, 1.6, 11.38], [4.74, 8.16, 11.38], [2.09, 1.6, 11.38], [0.0, 6.49, 12.71], [0.0, 3.27, 12.71], [0.0, 0.0, 12.75], [3.41, 0.0, 13.46], [3.41, 3.27, 13.5], [3.41, 6.49, 13.5], [0.0, 3.25, 14.81], [0.0, 6.51, 14.81], [3.41, 8.14, 14.81], [3.41, 1.63, 14.81], [0.0, 0.0, 14.81], [3.41, 4.88, 14.81], [5.47, 4.88, 14.81], [1.35, 4.88, 14.81], [5.51, 8.15, 14.81], [1.31, 1.61, 14.81], [1.31, 8.15, 14.81], [5.51, 1.61, 14.81], [3.41, 6.49, 16.12], [3.41, 3.27, 16.12], [3.41, 0.0, 16.16], [0.0, 0.0, 16.87], [0.0, 3.27, 16.91], [0.0, 6.49, 16.91], [3.41, 3.25, 18.22], [3.41, 6.51, 18.22], [0.0, 8.14, 18.22], [0.0, 1.63, 18.22], [3.41, 0.0, 18.22], [0.0, 4.88, 18.22], [2.06, 4.88, 18.22], [4.76, 4.88, 18.22], [2.1, 8.15, 18.22], [4.72, 1.61, 18.22], [4.72, 8.15, 18.22], [2.1, 1.61, 18.22], [0.0, 6.49, 19.53], [0.0, 3.27, 19.53], [0.0, 0.0, 19.57], [3.41, 0.0, 20.28], [3.41, 3.27, 20.32], [3.41, 6.49, 20.32], [0.0, 3.25, 21.63], [0.0, 6.51, 21.63], [3.41, 8.14, 21.63], [3.41, 1.63, 21.63], [0.0, 0.0, 21.63], [3.41, 4.88, 21.63], [5.47, 4.88, 21.63], [1.35, 4.88, 21.63], [5.51, 8.15, 21.63], [1.31, 1.61, 21.63], [1.31, 8.15, 21.63], [5.51, 1.61, 21.63], [3.41, 6.49, 22.94], [3.41, 3.27, 22.94], [3.41, 0.0, 22.98], [0.0, 0.0, 23.7], [0.0, 3.27, 23.74], [0.0, 6.49, 23.74], [3.42, 3.24, 25.05], [3.41, 6.51, 25.03], [0.0, 8.14, 24.95], [0.0, 1.65, 25.06], [3.42, 9.74, 25.02], [6.82, 4.85, 25.05], [2.07, 4.87, 25.13], [4.76, 4.88, 25.13], [2.1, 8.13, 25.06], [4.73, 1.6, 25.11], [4.73, 8.13, 25.06], [2.1, 1.6, 25.11], [0.01, 6.5, 26.3], [0.0, 3.24, 26.47], [0.0, 9.72, 26.35], [3.42, 9.65, 27.08], [3.42, 3.24, 27.2], [3.41, 6.53, 27.2], [6.82, 3.17, 28.62], [0.01, 6.5, 28.31], [3.41, 8.13, 28.52], [3.41, 1.51, 28.4], [6.82, 9.71, 28.29], [3.41, 4.91, 28.43], [5.43, 5.06, 28.68], [1.4, 5.07, 28.72], [5.56, 8.13, 28.7], [1.37, 1.41, 28.59], [1.29, 8.13, 28.68], [5.46, 1.43, 28.58], [3.43, 6.55, 30.01], [3.35, 3.26, 29.79], [3.42, 9.71, 29.9], [6.04, 3.28, 45.3], [6.06, 5.71, 43.99], [1.47, 4.11, 43.99], [3.76, 4.91, 42.84], [0.35, 4.91, 41.5], [4.9, 4.1, 40.24], [0.36, 2.46, 40.24], [2.63, 3.28, 38.96], [6.05, 3.28, 37.75], [6.05, 5.72, 36.49], [1.49, 4.08, 36.47], [3.78, 4.89, 35.25], [0.34, 4.92, 33.87], [4.87, 4.1, 32.77], [0.29, 2.41, 32.56], [2.64, 3.29, 31.59], [1.49, 6.54, 45.3], [1.51, 8.97, 43.99], [3.74, 7.36, 43.99], [6.04, 8.16, 42.84], [2.63, 8.16, 41.5], [0.35, 7.35, 40.24], [2.63, 5.72, 40.24], [4.91, 6.53, 38.96], [1.5, 6.53, 37.75], [1.5, 8.98, 36.47], [3.77, 7.35, 36.46], [6.06, 8.15, 35.2], [2.71, 8.16, 33.92], [0.39, 7.46, 32.8], [2.66, 5.74, 32.76], [4.86, 6.5, 31.4], [3.77, 0.03, 45.3], [3.79, 2.46, 43.99], [6.02, 0.85, 43.99], [1.49, 1.66, 42.84], [4.9, 1.65, 41.5], [2.63, 0.84, 40.24], [4.91, 8.97, 40.24], [0.36, 0.02, 38.96], [3.77, 0.02, 37.75], [3.76, 2.44, 36.49], [6.04, 0.85, 36.42], [1.52, 1.64, 35.17], [4.94, 1.58, 33.84], [2.6, 0.81, 32.66], [4.91, 8.92, 32.61], [0.35, 9.75, 31.4]], "relaxed_positions_A": [[3.41, 0.0, 6.54], [3.39, 3.24, 6.65], [3.41, 6.52, 6.64], [0.01, 3.23, 8.08], [6.82, 6.54, 8.07], [3.41, 8.13, 7.83], [3.42, 1.64, 7.83], [6.82, 0.0, 8.1], [3.41, 4.88, 7.82], [5.52, 4.88, 7.72], [1.31, 4.89, 7.71], [5.57, 8.17, 7.82], [1.26, 1.6, 7.83], [1.26, 8.17, 7.83], [5.57, 1.6, 7.81], [3.41, 6.51, 9.28], [3.41, 3.24, 9.28], [3.42, 9.76, 9.23], [6.82, 9.76, 10.08], [6.82, 3.29, 10.1], [6.82, 6.48, 10.1], [3.41, 3.26, 11.37], [3.41, 6.51, 11.37], [6.82, 8.14, 11.44], [0.0, 1.62, 11.44], [3.41, 9.76, 11.34], [6.82, 4.88, 11.44], [2.06, 4.88, 11.4], [4.77, 4.88, 11.4], [2.09, 8.16, 11.38], [4.74, 1.6, 11.38], [4.74, 8.16, 11.38], [2.09, 1.6, 11.38], [0.0, 6.49, 12.71], [0.0, 3.27, 12.71], [0.0, 0.0, 12.75], [3.41, 0.0, 13.46], [3.41, 3.27, 13.5], [3.41, 6.49, 13.5], [0.0, 3.25, 14.81], [0.0, 6.51, 14.81], [3.41, 8.14, 14.81], [3.41, 1.63, 14.81], [0.0, 0.0, 14.81], [3.41, 4.88, 14.81], [5.47, 4.88, 14.81], [1.35, 4.88, 14.81], [5.51, 8.15, 14.81], [1.31, 1.61, 14.81], [1.31, 8.15, 14.81], [5.51, 1.61, 14.81], [3.41, 6.49, 16.12], [3.41, 3.27, 16.12], [3.41, 0.0, 16.16], [0.0, 0.0, 16.87], [0.0, 3.27, 16.91], [0.0, 6.49, 16.91], [3.41, 3.25, 18.22], [3.41, 6.51, 18.22], [0.0, 8.14, 18.22], [0.0, 1.63, 18.22], [3.41, 0.0, 18.22], [0.0, 4.88, 18.22], [2.06, 4.88, 18.22], [4.76, 4.88, 18.22], [2.1, 8.15, 18.22], [4.72, 1.61, 18.22], [4.72, 8.15, 18.22], [2.1, 1.61, 18.22], [0.0, 6.49, 19.53], [0.0, 3.27, 19.53], [0.0, 0.0, 19.57], [3.41, 0.0, 20.28], [3.41, 3.27, 20.32], [3.41, 6.49, 20.32], [0.0, 3.25, 21.63], [0.0, 6.51, 21.63], [3.41, 8.14, 21.63], [3.41, 1.63, 21.63], [0.0, 0.0, 21.63], [3.41, 4.88, 21.63], [5.47, 4.88, 21.63], [1.35, 4.88, 21.63], [5.51, 8.15, 21.63], [1.31, 1.61, 21.63], [1.31, 8.15, 21.63], [5.51, 1.61, 21.63], [3.41, 6.49, 22.94], [3.41, 3.27, 22.94], [3.41, 0.0, 22.98], [0.0, 0.0, 23.7], [0.0, 3.27, 23.74], [0.0, 6.49, 23.74], [3.42, 3.25, 25.05], [3.42, 6.51, 25.04], [0.01, 8.14, 24.96], [0.01, 1.65, 25.07], [3.42, 9.74, 25.03], [6.83, 4.85, 25.05], [2.08, 4.87, 25.12], [4.77, 4.88, 25.12], [2.1, 8.14, 25.05], [4.74, 1.6, 25.1], [4.74, 8.13, 25.06], [2.11, 1.61, 25.1], [0.02, 6.5, 26.31], [0.01, 3.25, 26.46], [0.01, 9.72, 26.36], [3.43, 9.66, 27.09], [3.44, 3.24, 27.2], [3.41, 6.53, 27.19], [6.82, 3.19, 28.6], [0.05, 6.51, 28.33], [3.44, 8.13, 28.53], [3.43, 1.52, 28.42], [6.85, 9.72, 28.31], [3.43, 4.91, 28.43], [5.47, 5.06, 28.66], [1.41, 5.05, 28.73], [5.58, 8.13, 28.7], [1.38, 1.44, 28.59], [1.32, 8.14, 28.68], [5.48, 1.43, 28.56], [3.47, 6.53, 29.99], [3.43, 3.26, 29.8], [3.44, 9.71, 29.9], [6.0, 3.28, 45.3], [6.02, 5.71, 43.99], [1.43, 4.1, 44.0], [3.72, 4.9, 42.85], [0.31, 4.9, 41.5], [4.86, 4.09, 40.24], [0.32, 2.46, 40.25], [2.59, 3.27, 38.96], [6.01, 3.27, 37.76], [6.01, 5.71, 36.51], [1.46, 4.08, 36.49], [3.74, 4.88, 35.25], [0.31, 4.91, 33.87], [4.82, 4.06, 32.77], [0.24, 2.4, 32.66], [2.59, 3.3, 31.56], [1.45, 6.53, 45.3], [1.47, 8.96, 43.99], [3.7, 7.35, 44.0], [6.0, 8.16, 42.85], [2.59, 8.16, 41.5], [0.31, 7.35, 40.24], [2.59, 5.71, 40.25], [4.87, 6.53, 38.96], [1.46, 6.53, 37.76], [1.48, 8.98, 36.43], [3.73, 7.35, 36.45], [6.01, 8.13, 35.19], [2.65, 8.16, 33.93], [0.38, 7.43, 32.77], [2.63, 5.74, 32.77], [4.83, 6.47, 31.43], [3.72, 0.02, 45.3], [3.75, 2.45, 43.99], [5.98, 0.85, 44.0], [1.45, 1.65, 42.85], [4.86, 1.65, 41.5], [2.58, 0.84, 40.24], [4.87, 8.97, 40.25], [0.32, 0.02, 38.96], [3.73, 0.02, 37.76], [3.73, 2.43, 36.47], [6.0, 0.82, 36.4], [1.48, 1.65, 35.17], [4.87, 1.59, 33.89], [2.59, 0.82, 32.69], [4.86, 8.9, 32.68], [0.29, 9.77, 31.47]], "largest_force_eV_per_A": 0.053}, "notes_on_the_results": {"warnings": ["The Fermi level has reached r²SCAN's own conduction band, whose carriers hold it back, so the barriers are less sure. The edges are read just behind the relaxed atoms.", "A negative barrier's size isn't reliable, since the edges were corrected after the charge had settled, and the k-mesh misses the band's extremum. It means that there is little or no barrier, and that the other is about the gap."]}, "run_times": ["structure search with the learned potential PET-MAD and D3 (174 atoms): 674 s on 16 vCPUs (AMD EPYC).", "r²SCAN+rVV10 potentials and edges of a bulk crystal in our DFT code (18 atoms): 6 s on 16 vCPUs (AMD EPYC).", "HSE06 band edges of a bulk crystal in our DFT code (18 atoms): 12 s on 16 vCPUs (AMD EPYC).", "r²SCAN+rVV10 relaxation of a slab in our DFT code, 3 runs (48 to 174 atoms): 70 to 971 s each on 16 vCPUs (AMD EPYC).", "r²SCAN+rVV10 single point of a slab in our DFT code (174 atoms): 314 s on 60 vCPUs (AMD EPYC).", "r²SCAN+rVV10 single point of a slab in our DFT code, 2 runs (48 to 126 atoms): 173 to 243 s each on 16 vCPUs (AMD EPYC, Intel Xeon)."]}